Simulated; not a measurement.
{"series": "Adsorption of Sn(NMe2)4 on metals with adsorbed O", "what_changes": "the metal, with its usual cover of O", "about": "These values are gathered from the members' own records, and the series may have further members that aren't given here. A pair of members is compared in the methods that have both. The methods disagree on it if two put it in opposite orders, each by more than any stated margin, and it's otherwise too close to tell if one is within that margin. Signs are counted likewise. A percentage is null where the mean size is within the margin. Agreement between methods doesn't show that they're right.", "quantities": [{"quantity": "adsorption energy, in eV", "methods_and_checks": ["Plane-wave PAW DFT, with one adsorbate in a periodic slab's cell. A learned potential proposed the poses, r²SCAN+rVV10 relaxed the best, and the other functionals took its lowest structure, which they relaxed again on metals and left as it was elsewhere, so another form may be lower in them. Each value is for the lowest structure found in which the adsorbate stays whole, counted from the clean slab and the free adsorbate, and is negative for binding. A member that reacted in every start, or in effect in its lowest structure, is missing. Reactions weren't searched for and no barrier was calculated, so a member with no remark on a lower product may be only metastable too. Members can also differ in their cell, as each one's coverage shows, and unlike surfaces in their slab's thickness and in how fully they're ended."], "members": [{"member": "Mo(110), with half a layer of O in threefold hollows (2×1)", "note": "0.9 per nm²; N bonded to the surface's Mo at 2.30 Å; its class is unchecked against measurements", "r²SCAN+rVV10": -2.9, "rev-vdW-DF2": -2.4, "vdW-DF2": -1.8}, {"member": "Ru(0001), with a quarter layer of O in hcp hollows (2×2)", "note": "1.0 per nm²; N bonded to the surface's Ru at 2.15 Å, with 2 Ru–O bonds of the slab opened; the search also met a lower product of a reaction, at -3.82 eV in r²SCAN+rVV10; its class is unchecked against measurements", "r²SCAN+rVV10": -3.18, "rev-vdW-DF2": -2.79, "vdW-DF2": -1.87}, {"member": "W(110), with half a layer of O in threefold hollows (2×1)", "note": "0.9 per nm²; N bonded to the surface's W at 2.32 Å; the search also met a lower product of a reaction, at -2.74 eV in r²SCAN+rVV10; its class is unchecked against measurements", "r²SCAN+rVV10": -2.64, "rev-vdW-DF2": -2.18, "vdW-DF2": -1.56}, {"member": "Ir(111), with a quarter layer of O in fcc hollows (2×2)", "note": "1.0 per nm²; Sn bonded to the surface's Ir at 2.67 Å, with 2 Sn–N bonds much stretched; its class is unchecked against measurements; its own record has a doubt", "r²SCAN+rVV10": -3.6}], "agreement": {"margin": 0.05, "all methods": {"on_each_member's_sign": {"agree": 3, "disagree": 0}, "on_each_pair's_order": {"agree": 3, "disagree": 0}}, "rev-vdW-DF2 against r²SCAN+rVV10": {"on_each_member's_sign": {"agree": 3, "disagree": 0}, "on_each_pair's_order": {"agree": 3, "disagree": 0}, "mean_difference": 0.45, "mean_absolute_difference_as_percent_of_the_mean_size": 15.5, "mean_absolute_difference_in_changes_between_members_as_percent_of_their_mean_size": 20.4}, "vdW-DF2 against r²SCAN+rVV10": {"on_each_member's_sign": {"agree": 3, "disagree": 0}, "on_each_pair's_order": {"agree": 3, "disagree": 0}, "mean_difference": 1.16, "mean_absolute_difference_as_percent_of_the_mean_size": 40.0, "mean_absolute_difference_in_changes_between_members_as_percent_of_their_mean_size": 42.6}}}]}